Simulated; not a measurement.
{"formula": "MgZn2Rh3O8", "space_group": "R-3m", "property": "Bader charges", "method": {"name": "r²SCAN, with Bader's analysis of the density", "program": "our DFT code", "known_error": "In our tests on over 100 crystals, our DFT code's and VASP's mean charges of an element differed by 0.01 e in the median, and by about 0.3 e at most, in perchlorates, where our DFT code's match a calculation with all the electrons."}, "notes": ["Sites are numbered by element in the order of the structure's list, and are given only where an element's atoms differ by 0.05 e or more.", "A Bader charge is not an oxidation state: in a salt it's usually smaller, and in an alloy it also counts how the atoms share the space.", "Our own script averages the atoms' charges, and gives any maximum of the density on a bond between two like atoms of a non-metal or metalloid to those atoms.", "Electrons between the atoms, as in an electride, count as an atom's unless the density has a maximum there.", "The remaining notes are on the crystal's structure and ground state.", "Without a U, r²SCAN can turn an insulating oxide or halide with moments into a metal.", "r²SCAN can give a metal moments that are too large, or that the real one lacks, and can choose the wrong order."], "caution": "The crystal's structure or ground state is in some doubt; see the notes after the results.", "structure": {"cell": {"a": 6.06, "c": 14.317}, "sites": [["Mg", "3a", 0, 0, 0], ["Zn", "6c", 0, 0, 0.3827], ["Rh", "9d", 0.5, 0, 0.5], ["O", "6c", 0, 0, 0.2412], ["O", "18h", 0.1544, 0.8456, 0.0889]], "relaxed_in": "r²SCAN", "starting_structure": "a guess, made by putting other elements into another crystal's structure, and relaxing or resizing it with learned potentials"}, "values": {"mean_charges_e": {"Mg": 1.75, "Zn": 1.34, "Rh": 1.44, "O": -1.09}, "charges_of_unlike_sites_e": {"O1": -1.0, "O2": -1.13}, "mean_basin_volumes_Å3": {"Mg": 4.4, "Zn": 11.0, "Rh": 11.4, "O": 11.4}}, "ground_state": {"method": "r²SCAN", "program": "our DFT code", "energy_above_hull_meV_per_atom": 0, "magnetic_order": "antiferromagnetic", "kind_of_order_is_decided_in_this_method": false}, "notes_on_the_results": {"notes": ["The remaining notes are on the crystal's structure and ground state.", "The magnetic order is undecided, since the lowest states are too close to rank with confidence.", "The ground state's Fermi level lies about 0.2 eV below a gap of about 1.3 eV, with 2 holes between them for every 28 atoms."]}, "run_times": {"this_property": ["Our DFT code, r²SCAN single point with Bader charges (28 atoms, 338 k-points, spin-polarised): 58 s on 16 vCPUs (AMD EPYC)."]}}